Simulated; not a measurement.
{"property": "how strain changes a point defect's energies", "host": "orthorhombic Si2N2O", "formula": "Si2N2O", "defect": "Al on a site of Si paired with a vacancy of O", "symbol": "Al_Si–v_O", "method": "Plane-wave PAW DFT, in a supercell of 160 sites with one k-point away from Γ, Gaussian smearing of 0.01 eV and no symmetry, at 0 K and without vibrations, dispersion or spin–orbit coupling. Each charge starts from its own lowest site, structure and spin, which a search of many sites, rebonded shapes and random moves had found in r²SCAN and HSE06, without strain and with an older build. HSE06 relaxed the atoms to 0.005 eV/Å without strain, and to 0.01 at each strain of the series. DD-r²SCAN and r²SCAN each moved the atoms again, without strain. Each method has its own lattice and elastic constants, and its cutoff's middle is 510 eV in HSE06, 570 eV in DD-r²SCAN and 570 eV in r²SCAN. DD-r²SCAN is a dielectric-dependent global hybrid on r²SCAN, whose 31.1% of exact exchange is the inverse of r²SCAN's optical permittivity. Each relaxed cell was searched for lower electronic states. A strained one starts from the unstrained structure and magnetic order, so another form may come lower under strain. Dipoles come from the stress less the perfect supercell's, averaged over the defect's own symmetry. Charged formation energies have Kumagai and Oba's correction, with r²SCAN's static permittivity and its slope in the strain. Their dipoles take the band edge's own slope, in place of the program's estimated offset.", "known_error": "Against measurements, and as a share of their mean size, HSE06 missed the volumes of 12 dopants in Si, Ge, GaAs and diamond by 20% on average, the pressure shifts of 16 levels in Si, Ge, GaAs and InP by 19%, and the traceless dipoles of 6 defects in Si and diamond by 26%, with every clear sign right. Most of those levels' shifts are largely the band's own. No other host was checked, and so no oxide or nitride.", "definitions": "Strain and stress are positive in tension. The conventional cell's a lies along x and its b in the plane of x and y, and tensors are listed as xx, yy, zz, yz, xz and xy. The elastic dipole is minus the formation energy's slope in the strain, with the atoms' chemical potentials fixed. The relaxation volume is that energy's slope in the pressure, where 1 Å³ is 6.24 meV/GPa. It's the crystal's change of volume at a fixed number of sites. An atom's listed neighbours are only its nearest, and may leave out bonds that are over about a tenth longer. So these volumes and the series leave out the new site that a vacancy's atom may take elsewhere, which its formation volume and enthalpy would include. A charged defect's values depend on where its electrons go, and have the Fermi level tied to the valence band's top unless they name the conduction band. Where a strain splits either edge, dipoles and slopes take its mean, while the series takes the highest valence state and the lowest conduction one. Under biaxial strain the crystal is a film on the named plane with a free face, and under uniaxial stress a bar along the named direction with free sides, both by linear elasticity. The values hold only for the printed form and its copies under the host's symmetry. Any form on an unlike site or along an unlike bond wasn't strained, though it can lie close in energy and have slopes of the other sign.", "notes": [], "host_crystal": {"space_group": "Cmc2_1", "a_b_c_Å": {"HSE06": [8.887, 5.506, 4.857], "DD-r²SCAN": [8.832, 5.474, 4.829], "r²SCAN": [8.885, 5.501, 4.856]}, "volume_per_atom_Å3": {"HSE06": 11.88, "DD-r²SCAN": 11.67, "r²SCAN": 11.87}, "bulk_modulus_GPa": {"HSE06": 143, "DD-r²SCAN": 147, "r²SCAN": 134}, "elastic_constants_in_HSE06_GPa": {"C11": 337, "C12": 91, "C13": 59, "C22": 260, "C23": 39, "C33": 337, "C44": 143, "C55": 64, "C66": 80}, "band_gap_eV": {"HSE06": 6.59, "DD-r²SCAN": 8.2, "r²SCAN": 5.63}, "gap_under_pressure_meV_per_GPa": {"HSE06": 57.8, "DD-r²SCAN": 63.2, "r²SCAN": 66.4}, "dipole_to_add_per_unit_charge_for_the_conduction_band_in_HSE06_eV": [11.1, 5.8, 9.1, 0.0, 0.0, 0.0]}, "states": [{"charge": 1, "net_spin_μB": 0, "structure_in_HSE06": {"point_group_within_0.1_Å": "1", "in_words": "One Al has 3 N at 1.74 to 1.76 Å, and lies 0.47 Å from a site of Si, which in the perfect crystal has 4 neighbours at a mean 1.70 Å. A site of O, which in the perfect crystal has 2 neighbours at a mean 1.62 Å, is empty, with 1 Al at 2.09 Å and 1 Si at 2.20 Å from its middle. The host's other largest moves are Si by 0.58 Å.", "nearest_atoms_Å": ["Al -1.02 -0.20 0.15", "N -1.52 1.22 -0.73", "N -0.92 -0.26 1.90", "N -0.91 -1.75 -0.68", "Si 3.16 -0.23 0.14"]}, "Bader_charges_and_volumes_in_HSE06": "Al +2.47 e and 5.2 Å³; the perfect host's N -2.39 e and 17.4 Å³; the perfect host's O -1.69 e and 17.7 Å³; the perfect host's Si +3.24 e and 3.0 Å³", "elastic_dipole_eV": {"HSE06": [-0.2, 11.6, 9.5, -0.5, -0.1, -1.1], "DD-r²SCAN": [-1.0, 11.8, 9.9, -0.4, -0.1, -1.1], "r²SCAN": [-1.4, 10.6, 9.3, -0.4, -0.1, -1.1]}, "relaxation_volume_Å3": {"HSE06": 8.8, "DD-r²SCAN": 8.7, "r²SCAN": 8.5}, "relaxation_volume_with_the_Fermi_level_at_the_conduction_band_Å3": {"HSE06": 18.0, "DD-r²SCAN": 18.8, "r²SCAN": 19.1}, "slopes_of_the_formation_energy": {"meV_per_%_of_biaxial_strain": {"(0 0 1)": {"HSE06": -86, "DD-r²SCAN": -82, "r²SCAN": -70}}, "meV_per_%_of_strain_under_uniaxial_stress": {"[1 0 0]": {"HSE06": 53, "DD-r²SCAN": 61, "r²SCAN": 57}}}}, {"charge": -1, "net_spin_μB": 0, "structure_in_HSE06": {"point_group_within_0.1_Å": "1", "in_words": "One Al has 3 N at 1.85 to 1.87 Å, and lies 0.30 Å from a site of Si, which in the perfect crystal has 4 neighbours at a mean 1.70 Å. A site of O, which in the perfect crystal has 2 neighbours at a mean 1.62 Å, is empty, with 1 Al at 1.33 Å and 1 Si at 1.38 Å from its middle.", "nearest_atoms_Å": ["Al 0.64 -0.15 0.13", "Si -1.97 -0.17 0.12", "N 1.21 -0.31 1.89", "N 1.72 1.13 -0.67", "N 1.23 -1.75 -0.66"]}, "Bader_charges_and_volumes_in_HSE06": "Al +2.39 e and 5.0 Å³", "elastic_dipole_eV": {"HSE06": [-5.2, 1.9, 5.1, 0.3, 0.1, 0.5], "DD-r²SCAN": [-4.7, 2.3, 5.5, 0.4, 0.1, 0.5], "r²SCAN": [-4.3, 2.9, 5.9, 0.3, 0.1, 0.5]}, "relaxation_volume_Å3": {"HSE06": 1.3, "DD-r²SCAN": 1.7, "r²SCAN": 2.4}, "relaxation_volume_with_the_Fermi_level_at_the_conduction_band_Å3": {"HSE06": -8.0, "DD-r²SCAN": -8.4, "r²SCAN": -8.3}, "slopes_of_the_formation_energy": {"meV_per_%_of_biaxial_strain": {"(0 0 1)": {"HSE06": 47, "DD-r²SCAN": 39, "r²SCAN": 28}}, "meV_per_%_of_strain_under_uniaxial_stress": {"[1 0 0]": {"HSE06": 65, "DD-r²SCAN": 61, "r²SCAN": 59}}}}], "levels": [{"transition": "(+1/-1)", "above_the_valence_band_eV": {"HSE06": 2.12, "DD-r²SCAN": 2.98, "r²SCAN": 1.45}, "growth_of_its_distance_from_the_valence_band_meV_per_GPa": {"HSE06": -23, "DD-r²SCAN": -22, "r²SCAN": -19}, "growth_of_its_distance_from_the_conduction_band_meV_per_GPa": {"HSE06": 81, "DD-r²SCAN": 85, "r²SCAN": 85}}], "agreement_of_the_methods": "Each of the defect's volumes and slopes has 3 methods. Of the 10 that aren't close to zero, they agree on every sign, and their range is a median 11% of the largest size. They agree on the order of the charges' volumes.", "series_in_HSE06": {"hydrostatic_pressure": {"volume_change_%": [-1.5, 0.0, 1.5], "pressure_GPa": [2.08, 0.0, -2.21], "band_gap_eV": [6.716, 6.587, 6.467], "charge_+1": {"change_in_formation_energy_meV": [107, 0, -134], "the_same_at_the_conduction_band_meV": [235, 0, -254], "mean_distance_from_Al_to_its_3_nearest_N_Å": [1.749, 1.752, 1.756], "mean_distance_from_an_empty_site_of_O_to_its_neighbours_Å": [2.12, 2.147, 2.176]}, "charge_-1": {"change_in_formation_energy_meV": [23, 0, -16], "mean_distance_from_Al_to_its_3_nearest_N_Å": [1.856, 1.863, 1.87], "mean_distance_from_an_empty_site_of_O_to_its_neighbours_Å": [1.352, 1.356, 1.363]}, "(+1/-1)_above_the_valence_band_eV": [2.076, 2.118, 2.176]}, "biaxial_strain_on_(0 0 1)": {"strain_%": [-2.0, -1.0, 0.0, 1.0, 2.0], "stress_GPa": [-6.86, -3.59, 0.0, 3.87, 7.85], "volume_change_per_unit_strain": 1.71, "band_gap_eV": [6.892, 6.735, 6.587, 6.447, 6.306], "rise_of_the_valence_top_beyond_its_mean_slope_meV": [-27, -7, 0, -6, -22], "charge_+1": {"change_in_formation_energy_meV": [33, 51, 0, -126, -318], "the_same_at_the_conduction_band_meV": [338, 199, 0, -267, -599], "mean_distance_from_Al_to_its_3_nearest_N_Å": [1.75, 1.751, 1.752, 1.755, 1.759], "mean_distance_from_an_empty_site_of_O_to_its_neighbours_Å": [2.052, 2.096, 2.147, 2.202, 2.256]}, "charge_-1": {"change_in_formation_energy_meV": [-62, -39, 0, 45, 79], "mean_distance_from_Al_to_its_3_nearest_N_Å": [1.85, 1.856, 1.863, 1.87, 1.877], "mean_distance_from_an_empty_site_of_O_to_its_neighbours_Å": [1.346, 1.346, 1.356, 1.373, 1.398]}, "(+1/-1)_above_the_valence_band_eV": [2.07, 2.072, 2.118, 2.203, 2.316]}, "uniaxial_stress_along_[1 0 0]": {"strain_%": [-1.0, 0.0, 1.0], "stress_GPa": [-2.97, 0.0, 3.0], "volume_change_per_unit_strain": 0.53, "band_gap_eV": [6.659, 6.587, 6.501], "charge_+1": {"change_in_formation_energy_meV": [-64, 0, 41], "the_same_at_the_conduction_band_meV": [8, 0, -45], "mean_distance_from_Al_to_its_3_nearest_N_Å": [1.753, 1.752, 1.751], "mean_distance_from_an_empty_site_of_O_to_its_neighbours_Å": [2.115, 2.147, 2.179]}, "charge_-1": {"change_in_formation_energy_meV": [-69, 0, 59], "mean_distance_from_Al_to_its_3_nearest_N_Å": [1.86, 1.863, 1.864], "mean_distance_from_an_empty_site_of_O_to_its_neighbours_Å": [1.344, 1.356, 1.37]}, "(+1/-1)_above_the_valence_band_eV": [2.115, 2.118, 2.126]}}, "run_times": ["HSE06 relaxation and search for lower states of the perfect supercell, in the DFT code (160 atoms): 24 s on one H200.", "HSE06 relaxation and search for lower states, in the DFT code, 2 runs (159 atoms): 26 to 34 s each on one H100.", "HSE06 relaxations and searches for lower states under strain of the perfect supercell, in the DFT code, 3 runs (160 atoms): 44 to 80 s each on one H200.", "HSE06 relaxations and searches for lower states under strain, in the DFT code, 2 runs (159 atoms): 169 to 182 s each on one H100.", "DD-r²SCAN relaxation and search for lower states of the perfect supercell, in the DFT code (160 atoms): 47 s on one H200.", "DD-r²SCAN relaxation and search for lower states, in the DFT code, 2 runs (159 atoms): 33 to 34 s each on one H100.", "r²SCAN relaxation and search for lower states of the perfect supercell, in the DFT code (160 atoms): 101 s on 8 vCPUs (AMD EPYC).", "r²SCAN relaxation and search for lower states, in the DFT code, 2 runs (159 atoms): 110 to 187 s each on 8 vCPUs (AMD EPYC 9755)."]}